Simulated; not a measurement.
{"series": "Thermal ALD from Mo(CO)6 and H2O", "what_changes": "the film or its face", "about": "These values are gathered from the members' own records, and the series may have further members that aren't given here. A pair of members is compared in the methods that have both. The methods disagree on it if two put it in opposite orders, each by more than any stated margin, and it's otherwise too close to tell if one is within that margin. Signs are counted likewise. A percentage is null where the mean size is within the margin. Agreement between methods doesn't show that they're right.", "quantities": [{"quantity": "the lowest temperature at which the precursor by itself goes on depositing its metal, or a carbide, nitride, oxide or phosphide of it, in K", "methods_and_checks": ["Our own mean-field simulations of thermal ALD on one face of the film, every 25 °C from 50 to 650 °C, with rate constants from plane-wave DFT: rev-vdW-DF2's structures and vibrations, and each functional's single points. Doses are 10 Pa of the precursor for 2 s and 100 Pa of each co-reactant for 10 s. optB88-vdW is close kin to rev-vdW-DF2, and RPBE has no dispersion, which can give a molecule a false barrier to landing. The model has only the film's own surface and buries free carbon only where a quantity says so, so it can miss the decomposition that ends a real window. It assumes that by-products never return, so that an uphill cycle can run, that a dose of Si or B limits itself, and that just one layer of a compound film can react in a cycle, and mixes freely. It also assumes that H and a co-reactant's own species don't crowd the precursor's, though in DFT's layers they do. Many windows rest on that, so a note gives rev-vdW-DF2's value with shared crowding where it differs. Each cycle has its own list of steps, whose choice can change a carbon-bearing precursor's growth hundreds of times, and decide whether there is any. A full layer can jam, since a step's products need their whole size in it, which can give a false lack of growth. Growth can be very sensitive to those sizes: making one residue 7% smaller cut one cycle's a hundredfold, and giving fragments that differ only in H their own sizes, in place of one, moved some onsets by over 200 K, in several functionals alike. Growth counts as the film's where it's near its composition, the precursor doesn't go on depositing with its residues, and no one foreign solid stays favoured, with over one atom a nm² of its foreign elements on the face, through all the doses (in unlimited growth, the precursor's) of the last cycle, or of most of the last ones where they swing. One usually is after some dose, so a real film may be impure. Growth doesn't count as self-limited where a longer dose of the precursor, or of a co-reactant with Al or Zn, was found to raise the deposit steeply, to several layers. All four functionals put every checked deposition from a halide, a carbonyl or RuO4 too far uphill, by about half of its enthalpy's mean size, so a lack of growth, or etching, may be false even where they agree. This model missed our pass mark against published processes (70% of each outcome right, and temperatures within 50 K, better than guessing their median and 75% in order). So did an earlier version, whose cases guided its changes. It ran at its own doses, on flat faces, and is fitted to no case, but wasn't built blind to any. Growth counted, self-limited or not, at any temperature that the paper tried, unless one foreign solid stayed favoured. The figures are rev-vdW-DF2's. Its new cases are too few for a pass. Of 6 processes that grew the metal, it grew it in 3, but all of those are just old cases with one more dose. In 6 that grew an oxide or a nitride, it grew no metal, but nothing else either. For 7 precursors, its temperatures of decomposition were a mean 219 K from the published ones (42% of the absolute temperature; +162 K with its sign), or 120 K (23%; +40 K) if their carbon can become graphite, against 85 K for guessing their median. Many of the published ones are only upper bounds, and one is disputed. On the old cases, which are no test of the changes, it grew the metal in 19 of the 24 that did (RPBE in 4, and rev-vdW-DF2 in 2 if every adsorbate crowds every other), and wrongly in 3 of the 11 that didn't. It was off by 78 K (16%; +58 K) in 18 lowest reported temperatures of growth, against 47 K for guessing, and by 267 K (50%; +255 K) in 8 of decomposition, or 126 K (24%; +37 K) with graphite, against 86 K. Temperatures outside 50 to 650 °C count as those ends, and without graphite 9 of the 15 precursors didn't decompose below 650 °C. Most of the processes that grew the metal burn the ligands of Ru, Rh or Ir, and none confirms the model's growth from a chloride, or of a silicide or an aluminide. The model also missed our pass mark on published processes for Co, Cu, Ni, Pt, W and four nitrides, with no silicide or aluminide among them. They were listed beforehand, but the model was then changed after runs on closely related cycles, and a few weren't calculated. In rev-vdW-DF2 it grew the metal in 13 of 15 that did (7 if every adsorbate crowds every other, and 4 in RPBE), though two of those were only a Cu precursor's own decomposition. The count stayed at 13 until more of nitrogen's steps were added, which made it 14, but that came after these results had been seen, so the gain is no test. It grew the metal in just 2 of 12 more that had been set aside as poorer tests. It grew a conducting nitride in 2 of 10 that did, and only from 450 °C. Of 28 that gave an oxide, another nitride or nothing, it wrongly grew the conductor in 11 (4 with that crowding), and nothing in 14. With O₂ or O₃ as the only co-reactant, all 12 processes of Co, Cu, Ni and W really gave oxides, but it gave the metal in 7. It was off by a mean 122 K (23% of the absolute temperature; +89 K with its sign) in 11 lowest reported temperatures of growth, most of all on the nitrides, against 79 K for guessing their median. In 11 temperatures of decomposition, many only bounds and none on Cu or Ni, it was off by 264 K (51%; +264 K), or 135 K (26%; +84 K) with graphite, against 66 K. Those figures count as 650 °C the 2 that didn't grow below that, and the 7 that didn't decompose (1 with graphite)."], "members": [{"member": "Mo(110)", "note": "Perhaps lower in RPBE. The precursor's carbon has no sink in the model's main runs, so any that stays shuts the face, and limits the growth by assumption. A lack of deposition by the precursor alone, or a window's upper end, is therefore no sign that it's stable. In the other limit, if its carbon can also become graphite with no barrier, which may be too easy, the precursor alone first goes on depositing at 125 °C in rev-vdW-DF2. Only bare C atoms and chains become graphite, so any other fragments can jam the face, and delay that by over 100 K. Near or below the simulated amounts of O*, DFT's layers rebuild the face or react, so their saturation is unsure, and a real face may go on reacting.", "rev-vdW-DF2": 398.0, "r²SCAN+rVV10": 423.0, "optB88-vdW": 398.0, "RPBE": 323.0}, {"member": "Mo(111)", "note": "At 200 °C in RPBE the deposit rises in step with the precursor's dose, though the precursor alone deposits almost nothing. That run has only the shared steps, and may crowd the precursor's own O, N or Si differently, so either result may be false. The precursor's carbon has no sink in the model's main runs, so any that stays shuts the face, and limits the growth by assumption. A lack of deposition by the precursor alone, or a window's upper end, is therefore no sign that it's stable. In the other limit, if its carbon can also become graphite with no barrier, which may be too easy, the precursor alone first goes on depositing at 100 °C in rev-vdW-DF2. Only bare C atoms and chains become graphite, so any other fragments can jam the face, and delay that by over 100 K. In r²SCAN+rVV10 the equations couldn't be integrated at some temperatures up to 400 °C, which count as giving no growth. Near or below the simulated amounts of O*, DFT's layers rebuild the face or react, so their saturation is unsure, and a real face may go on reacting.", "rev-vdW-DF2": 373.0, "r²SCAN+rVV10": 373.0, "optB88-vdW": 373.0, "RPBE": 498.0}, {"member": "Mo(321)", "note": "Perhaps lower in RPBE. In the model all sites are alike, and each fragment and top has the best place that was found, so on this face every site can act as the step's edge, and the terraces have no paths of their own. The precursor's carbon has no sink in the model's main runs, so any that stays shuts the face, and limits the growth by assumption. A lack of deposition by the precursor alone, or a window's upper end, is therefore no sign that it's stable. In the other limit, if its carbon can also become graphite with no barrier, which may be too easy, the precursor alone first goes on depositing at 100 °C in rev-vdW-DF2. Only bare C atoms and chains become graphite, so any other fragments can jam the face, and delay that by over 100 K. Near or below the simulated amounts of C* and O*, DFT's layers rebuild the face or react, so their saturation is unsure, and a real face may go on reacting.", "rev-vdW-DF2": 373.0, "r²SCAN+rVV10": 423.0, "optB88-vdW": 373.0, "RPBE": 323.0}], "agreement": {"margin": 25.0, "all methods but RPBE": {"on_each_member's_sign": {"agree": 3, "disagree": 0}, "on_each_pair's_order": {"agree": 0, "disagree": 0, "too_close_to_tell": 3}}, "all methods": {"on_each_member's_sign": {"agree": 3, "disagree": 0}, "on_each_pair's_order": {"agree": 0, "disagree": 2, "too_close_to_tell": 1}}, "r²SCAN+rVV10 against rev-vdW-DF2": {"on_each_member's_sign": {"agree": 3, "disagree": 0}, "on_each_pair's_order": {"agree": 0, "disagree": 0, "too_close_to_tell": 3}, "mean_difference": 25.0, "mean_absolute_difference_as_percent_of_the_mean_size": 6.6, "mean_absolute_difference_in_changes_between_members_as_percent_of_their_mean_size": null}, "optB88-vdW against rev-vdW-DF2": {"on_each_member's_sign": {"agree": 3, "disagree": 0}, "on_each_pair's_order": {"agree": 0, "disagree": 0, "too_close_to_tell": 3}, "mean_difference": 0.0, "mean_absolute_difference_as_percent_of_the_mean_size": 0.0, "mean_absolute_difference_in_changes_between_members_as_percent_of_their_mean_size": null}, "RPBE against rev-vdW-DF2": {"on_each_member's_sign": {"agree": 3, "disagree": 0}, "on_each_pair's_order": {"agree": 0, "disagree": 0, "too_close_to_tell": 3}, "mean_difference": 0.0, "mean_absolute_difference_as_percent_of_the_mean_size": 21.9, "mean_absolute_difference_in_changes_between_members_as_percent_of_their_mean_size": null}}}, {"quantity": "the lowest temperature at which one dose of the precursor by itself leaves a C atom a nm² in broken ligands, in K", "methods_and_checks": ["Our own mean-field simulations of thermal ALD on one face of the film, every 25 °C from 50 to 650 °C, with rate constants from plane-wave DFT: rev-vdW-DF2's structures and vibrations, and each functional's single points. Doses are 10 Pa of the precursor for 2 s and 100 Pa of each co-reactant for 10 s. optB88-vdW is close kin to rev-vdW-DF2, and RPBE has no dispersion, which can give a molecule a false barrier to landing. The model has only the film's own surface and buries free carbon only where a quantity says so, so it can miss the decomposition that ends a real window. It assumes that by-products never return, so that an uphill cycle can run, that a dose of Si or B limits itself, and that just one layer of a compound film can react in a cycle, and mixes freely. It also assumes that H and a co-reactant's own species don't crowd the precursor's, though in DFT's layers they do. Many windows rest on that, so a note gives rev-vdW-DF2's value with shared crowding where it differs. Each cycle has its own list of steps, whose choice can change a carbon-bearing precursor's growth hundreds of times, and decide whether there is any. A full layer can jam, since a step's products need their whole size in it, which can give a false lack of growth. Growth can be very sensitive to those sizes: making one residue 7% smaller cut one cycle's a hundredfold, and giving fragments that differ only in H their own sizes, in place of one, moved some onsets by over 200 K, in several functionals alike. Growth counts as the film's where it's near its composition, the precursor doesn't go on depositing with its residues, and no one foreign solid stays favoured, with over one atom a nm² of its foreign elements on the face, through all the doses (in unlimited growth, the precursor's) of the last cycle, or of most of the last ones where they swing. One usually is after some dose, so a real film may be impure. Growth doesn't count as self-limited where a longer dose of the precursor, or of a co-reactant with Al or Zn, was found to raise the deposit steeply, to several layers. All four functionals put every checked deposition from a halide, a carbonyl or RuO4 too far uphill, by about half of its enthalpy's mean size, so a lack of growth, or etching, may be false even where they agree. This model missed our pass mark against published processes (70% of each outcome right, and temperatures within 50 K, better than guessing their median and 75% in order). So did an earlier version, whose cases guided its changes. It ran at its own doses, on flat faces, and is fitted to no case, but wasn't built blind to any. Growth counted, self-limited or not, at any temperature that the paper tried, unless one foreign solid stayed favoured. The figures are rev-vdW-DF2's. Its new cases are too few for a pass. Of 6 processes that grew the metal, it grew it in 3, but all of those are just old cases with one more dose. In 6 that grew an oxide or a nitride, it grew no metal, but nothing else either. For 7 precursors, its temperatures of decomposition were a mean 219 K from the published ones (42% of the absolute temperature; +162 K with its sign), or 120 K (23%; +40 K) if their carbon can become graphite, against 85 K for guessing their median. Many of the published ones are only upper bounds, and one is disputed. On the old cases, which are no test of the changes, it grew the metal in 19 of the 24 that did (RPBE in 4, and rev-vdW-DF2 in 2 if every adsorbate crowds every other), and wrongly in 3 of the 11 that didn't. It was off by 78 K (16%; +58 K) in 18 lowest reported temperatures of growth, against 47 K for guessing, and by 267 K (50%; +255 K) in 8 of decomposition, or 126 K (24%; +37 K) with graphite, against 86 K. Temperatures outside 50 to 650 °C count as those ends, and without graphite 9 of the 15 precursors didn't decompose below 650 °C. Most of the processes that grew the metal burn the ligands of Ru, Rh or Ir, and none confirms the model's growth from a chloride, or of a silicide or an aluminide. The model also missed our pass mark on published processes for Co, Cu, Ni, Pt, W and four nitrides, with no silicide or aluminide among them. They were listed beforehand, but the model was then changed after runs on closely related cycles, and a few weren't calculated. In rev-vdW-DF2 it grew the metal in 13 of 15 that did (7 if every adsorbate crowds every other, and 4 in RPBE), though two of those were only a Cu precursor's own decomposition. The count stayed at 13 until more of nitrogen's steps were added, which made it 14, but that came after these results had been seen, so the gain is no test. It grew the metal in just 2 of 12 more that had been set aside as poorer tests. It grew a conducting nitride in 2 of 10 that did, and only from 450 °C. Of 28 that gave an oxide, another nitride or nothing, it wrongly grew the conductor in 11 (4 with that crowding), and nothing in 14. With O₂ or O₃ as the only co-reactant, all 12 processes of Co, Cu, Ni and W really gave oxides, but it gave the metal in 7. It was off by a mean 122 K (23% of the absolute temperature; +89 K with its sign) in 11 lowest reported temperatures of growth, most of all on the nitrides, against 79 K for guessing their median. In 11 temperatures of decomposition, many only bounds and none on Cu or Ni, it was off by 264 K (51%; +264 K), or 135 K (26%; +84 K) with graphite, against 66 K. Those figures count as 650 °C the 2 that didn't grow below that, and the 7 that didn't decompose (1 with graphite)."], "members": [{"member": "Mo(110)", "note": "The precursor's carbon has no sink in the model's main runs, so any that stays shuts the face, and limits the growth by assumption. A lack of deposition by the precursor alone, or a window's upper end, is therefore no sign that it's stable. In the other limit, if its carbon can also become graphite with no barrier, which may be too easy, the precursor alone first goes on depositing at 125 °C in rev-vdW-DF2. Only bare C atoms and chains become graphite, so any other fragments can jam the face, and delay that by over 100 K. Near or below the simulated amounts of O*, DFT's layers rebuild the face or react, so their saturation is unsure, and a real face may go on reacting.", "rev-vdW-DF2": 473.0, "r²SCAN+rVV10": 523.0, "optB88-vdW": 448.0, "RPBE": 398.0}, {"member": "Mo(111)", "note": "At 200 °C in RPBE the deposit rises in step with the precursor's dose, though the precursor alone deposits almost nothing. That run has only the shared steps, and may crowd the precursor's own O, N or Si differently, so either result may be false. The precursor's carbon has no sink in the model's main runs, so any that stays shuts the face, and limits the growth by assumption. A lack of deposition by the precursor alone, or a window's upper end, is therefore no sign that it's stable. In the other limit, if its carbon can also become graphite with no barrier, which may be too easy, the precursor alone first goes on depositing at 100 °C in rev-vdW-DF2. Only bare C atoms and chains become graphite, so any other fragments can jam the face, and delay that by over 100 K. In r²SCAN+rVV10 the equations couldn't be integrated at some temperatures up to 400 °C, which count as giving no growth. Near or below the simulated amounts of O*, DFT's layers rebuild the face or react, so their saturation is unsure, and a real face may go on reacting.", "rev-vdW-DF2": 373.0, "r²SCAN+rVV10": 373.0, "optB88-vdW": 373.0, "RPBE": 398.0}, {"member": "Mo(321)", "note": "Perhaps lower in RPBE. In the model all sites are alike, and each fragment and top has the best place that was found, so on this face every site can act as the step's edge, and the terraces have no paths of their own. The precursor's carbon has no sink in the model's main runs, so any that stays shuts the face, and limits the growth by assumption. A lack of deposition by the precursor alone, or a window's upper end, is therefore no sign that it's stable. In the other limit, if its carbon can also become graphite with no barrier, which may be too easy, the precursor alone first goes on depositing at 100 °C in rev-vdW-DF2. Only bare C atoms and chains become graphite, so any other fragments can jam the face, and delay that by over 100 K. Near or below the simulated amounts of C* and O*, DFT's layers rebuild the face or react, so their saturation is unsure, and a real face may go on reacting.", "rev-vdW-DF2": 348.0, "r²SCAN+rVV10": 373.0, "optB88-vdW": 348.0, "RPBE": 323.0}], "agreement": {"margin": 25.0, "all methods but RPBE": {"on_each_member's_sign": {"agree": 3, "disagree": 0}, "on_each_pair's_order": {"agree": 2, "disagree": 0, "too_close_to_tell": 1}}, "all methods": {"on_each_member's_sign": {"agree": 3, "disagree": 0}, "on_each_pair's_order": {"agree": 1, "disagree": 0, "too_close_to_tell": 2}}, "r²SCAN+rVV10 against rev-vdW-DF2": {"on_each_member's_sign": {"agree": 3, "disagree": 0}, "on_each_pair's_order": {"agree": 2, "disagree": 0, "too_close_to_tell": 1}, "mean_difference": 25.0, "mean_absolute_difference_as_percent_of_the_mean_size": 6.3, "mean_absolute_difference_in_changes_between_members_as_percent_of_their_mean_size": 40.0}, "optB88-vdW against rev-vdW-DF2": {"on_each_member's_sign": {"agree": 3, "disagree": 0}, "on_each_pair's_order": {"agree": 2, "disagree": 0, "too_close_to_tell": 1}, "mean_difference": -8.33, "mean_absolute_difference_as_percent_of_the_mean_size": 2.1, "mean_absolute_difference_in_changes_between_members_as_percent_of_their_mean_size": 20.0}, "RPBE against rev-vdW-DF2": {"on_each_member's_sign": {"agree": 3, "disagree": 0}, "on_each_pair's_order": {"agree": 1, "disagree": 0, "too_close_to_tell": 2}, "mean_difference": -25.0, "mean_absolute_difference_as_percent_of_the_mean_size": 10.5, "mean_absolute_difference_in_changes_between_members_as_percent_of_their_mean_size": 80.0}}}, {"quantity": "the lowest temperature at which the precursor by itself goes on depositing if its carbon can also become graphite with no barrier, in K", "methods_and_checks": ["Our own mean-field simulations of thermal ALD on one face of the film, every 25 °C from 50 to 650 °C, with rate constants from plane-wave DFT: rev-vdW-DF2's structures and vibrations, and each functional's single points. Doses are 10 Pa of the precursor for 2 s and 100 Pa of each co-reactant for 10 s. optB88-vdW is close kin to rev-vdW-DF2, and RPBE has no dispersion, which can give a molecule a false barrier to landing. The model has only the film's own surface and buries free carbon only where a quantity says so, so it can miss the decomposition that ends a real window. It assumes that by-products never return, so that an uphill cycle can run, that a dose of Si or B limits itself, and that just one layer of a compound film can react in a cycle, and mixes freely. It also assumes that H and a co-reactant's own species don't crowd the precursor's, though in DFT's layers they do. Many windows rest on that, so a note gives rev-vdW-DF2's value with shared crowding where it differs. Each cycle has its own list of steps, whose choice can change a carbon-bearing precursor's growth hundreds of times, and decide whether there is any. A full layer can jam, since a step's products need their whole size in it, which can give a false lack of growth. Growth can be very sensitive to those sizes: making one residue 7% smaller cut one cycle's a hundredfold, and giving fragments that differ only in H their own sizes, in place of one, moved some onsets by over 200 K, in several functionals alike. Growth counts as the film's where it's near its composition, the precursor doesn't go on depositing with its residues, and no one foreign solid stays favoured, with over one atom a nm² of its foreign elements on the face, through all the doses (in unlimited growth, the precursor's) of the last cycle, or of most of the last ones where they swing. One usually is after some dose, so a real film may be impure. Growth doesn't count as self-limited where a longer dose of the precursor, or of a co-reactant with Al or Zn, was found to raise the deposit steeply, to several layers. All four functionals put every checked deposition from a halide, a carbonyl or RuO4 too far uphill, by about half of its enthalpy's mean size, so a lack of growth, or etching, may be false even where they agree. This model missed our pass mark against published processes (70% of each outcome right, and temperatures within 50 K, better than guessing their median and 75% in order). So did an earlier version, whose cases guided its changes. It ran at its own doses, on flat faces, and is fitted to no case, but wasn't built blind to any. Growth counted, self-limited or not, at any temperature that the paper tried, unless one foreign solid stayed favoured. The figures are rev-vdW-DF2's. Its new cases are too few for a pass. Of 6 processes that grew the metal, it grew it in 3, but all of those are just old cases with one more dose. In 6 that grew an oxide or a nitride, it grew no metal, but nothing else either. For 7 precursors, its temperatures of decomposition were a mean 219 K from the published ones (42% of the absolute temperature; +162 K with its sign), or 120 K (23%; +40 K) if their carbon can become graphite, against 85 K for guessing their median. Many of the published ones are only upper bounds, and one is disputed. On the old cases, which are no test of the changes, it grew the metal in 19 of the 24 that did (RPBE in 4, and rev-vdW-DF2 in 2 if every adsorbate crowds every other), and wrongly in 3 of the 11 that didn't. It was off by 78 K (16%; +58 K) in 18 lowest reported temperatures of growth, against 47 K for guessing, and by 267 K (50%; +255 K) in 8 of decomposition, or 126 K (24%; +37 K) with graphite, against 86 K. Temperatures outside 50 to 650 °C count as those ends, and without graphite 9 of the 15 precursors didn't decompose below 650 °C. Most of the processes that grew the metal burn the ligands of Ru, Rh or Ir, and none confirms the model's growth from a chloride, or of a silicide or an aluminide. The model also missed our pass mark on published processes for Co, Cu, Ni, Pt, W and four nitrides, with no silicide or aluminide among them. They were listed beforehand, but the model was then changed after runs on closely related cycles, and a few weren't calculated. In rev-vdW-DF2 it grew the metal in 13 of 15 that did (7 if every adsorbate crowds every other, and 4 in RPBE), though two of those were only a Cu precursor's own decomposition. The count stayed at 13 until more of nitrogen's steps were added, which made it 14, but that came after these results had been seen, so the gain is no test. It grew the metal in just 2 of 12 more that had been set aside as poorer tests. It grew a conducting nitride in 2 of 10 that did, and only from 450 °C. Of 28 that gave an oxide, another nitride or nothing, it wrongly grew the conductor in 11 (4 with that crowding), and nothing in 14. With O₂ or O₃ as the only co-reactant, all 12 processes of Co, Cu, Ni and W really gave oxides, but it gave the metal in 7. It was off by a mean 122 K (23% of the absolute temperature; +89 K with its sign) in 11 lowest reported temperatures of growth, most of all on the nitrides, against 79 K for guessing their median. In 11 temperatures of decomposition, many only bounds and none on Cu or Ni, it was off by 264 K (51%; +264 K), or 135 K (26%; +84 K) with graphite, against 66 K. Those figures count as 650 °C the 2 that didn't grow below that, and the 7 that didn't decompose (1 with graphite)."], "members": [{"member": "Mo(110)", "note": "Perhaps lower in RPBE. The precursor's carbon has no sink in the model's main runs, so any that stays shuts the face, and limits the growth by assumption. A lack of deposition by the precursor alone, or a window's upper end, is therefore no sign that it's stable. In the other limit, if its carbon can also become graphite with no barrier, which may be too easy, the precursor alone first goes on depositing at 125 °C in rev-vdW-DF2. Only bare C atoms and chains become graphite, so any other fragments can jam the face, and delay that by over 100 K. Near or below the simulated amounts of O*, DFT's layers rebuild the face or react, so their saturation is unsure, and a real face may go on reacting.", "rev-vdW-DF2": 398.0, "r²SCAN+rVV10": 423.0, "optB88-vdW": 398.0, "RPBE": 323.0}, {"member": "Mo(111)", "note": "At 200 °C in RPBE the deposit rises in step with the precursor's dose, though the precursor alone deposits almost nothing. That run has only the shared steps, and may crowd the precursor's own O, N or Si differently, so either result may be false. The precursor's carbon has no sink in the model's main runs, so any that stays shuts the face, and limits the growth by assumption. A lack of deposition by the precursor alone, or a window's upper end, is therefore no sign that it's stable. In the other limit, if its carbon can also become graphite with no barrier, which may be too easy, the precursor alone first goes on depositing at 100 °C in rev-vdW-DF2. Only bare C atoms and chains become graphite, so any other fragments can jam the face, and delay that by over 100 K. In r²SCAN+rVV10 the equations couldn't be integrated at some temperatures up to 400 °C, which count as giving no growth. Near or below the simulated amounts of O*, DFT's layers rebuild the face or react, so their saturation is unsure, and a real face may go on reacting.", "rev-vdW-DF2": 373.0, "r²SCAN+rVV10": 373.0, "optB88-vdW": 373.0, "RPBE": 498.0}, {"member": "Mo(321)", "note": "Perhaps lower in RPBE. In the model all sites are alike, and each fragment and top has the best place that was found, so on this face every site can act as the step's edge, and the terraces have no paths of their own. The precursor's carbon has no sink in the model's main runs, so any that stays shuts the face, and limits the growth by assumption. A lack of deposition by the precursor alone, or a window's upper end, is therefore no sign that it's stable. In the other limit, if its carbon can also become graphite with no barrier, which may be too easy, the precursor alone first goes on depositing at 100 °C in rev-vdW-DF2. Only bare C atoms and chains become graphite, so any other fragments can jam the face, and delay that by over 100 K. Near or below the simulated amounts of C* and O*, DFT's layers rebuild the face or react, so their saturation is unsure, and a real face may go on reacting.", "rev-vdW-DF2": 373.0, "r²SCAN+rVV10": 423.0, "optB88-vdW": 373.0, "RPBE": 323.0}], "agreement": {"margin": 25.0, "all methods but RPBE": {"on_each_member's_sign": {"agree": 3, "disagree": 0}, "on_each_pair's_order": {"agree": 0, "disagree": 0, "too_close_to_tell": 3}}, "all methods": {"on_each_member's_sign": {"agree": 3, "disagree": 0}, "on_each_pair's_order": {"agree": 0, "disagree": 2, "too_close_to_tell": 1}}, "r²SCAN+rVV10 against rev-vdW-DF2": {"on_each_member's_sign": {"agree": 3, "disagree": 0}, "on_each_pair's_order": {"agree": 0, "disagree": 0, "too_close_to_tell": 3}, "mean_difference": 25.0, "mean_absolute_difference_as_percent_of_the_mean_size": 6.6, "mean_absolute_difference_in_changes_between_members_as_percent_of_their_mean_size": null}, "optB88-vdW against rev-vdW-DF2": {"on_each_member's_sign": {"agree": 3, "disagree": 0}, "on_each_pair's_order": {"agree": 0, "disagree": 0, "too_close_to_tell": 3}, "mean_difference": 0.0, "mean_absolute_difference_as_percent_of_the_mean_size": 0.0, "mean_absolute_difference_in_changes_between_members_as_percent_of_their_mean_size": null}, "RPBE against rev-vdW-DF2": {"on_each_member's_sign": {"agree": 3, "disagree": 0}, "on_each_pair's_order": {"agree": 0, "disagree": 0, "too_close_to_tell": 3}, "mean_difference": 0.0, "mean_absolute_difference_as_percent_of_the_mean_size": 21.9, "mean_absolute_difference_in_changes_between_members_as_percent_of_their_mean_size": null}}}, {"quantity": "the width of the film's window of self-limited growth up to 400 °C, in K (25 for each temperature in it)", "methods_and_checks": ["Our own mean-field simulations of thermal ALD on one face of the film, every 25 °C from 50 to 650 °C, with rate constants from plane-wave DFT: rev-vdW-DF2's structures and vibrations, and each functional's single points. Doses are 10 Pa of the precursor for 2 s and 100 Pa of each co-reactant for 10 s. optB88-vdW is close kin to rev-vdW-DF2, and RPBE has no dispersion, which can give a molecule a false barrier to landing. The model has only the film's own surface and buries free carbon only where a quantity says so, so it can miss the decomposition that ends a real window. It assumes that by-products never return, so that an uphill cycle can run, that a dose of Si or B limits itself, and that just one layer of a compound film can react in a cycle, and mixes freely. It also assumes that H and a co-reactant's own species don't crowd the precursor's, though in DFT's layers they do. Many windows rest on that, so a note gives rev-vdW-DF2's value with shared crowding where it differs. Each cycle has its own list of steps, whose choice can change a carbon-bearing precursor's growth hundreds of times, and decide whether there is any. A full layer can jam, since a step's products need their whole size in it, which can give a false lack of growth. Growth can be very sensitive to those sizes: making one residue 7% smaller cut one cycle's a hundredfold, and giving fragments that differ only in H their own sizes, in place of one, moved some onsets by over 200 K, in several functionals alike. Growth counts as the film's where it's near its composition, the precursor doesn't go on depositing with its residues, and no one foreign solid stays favoured, with over one atom a nm² of its foreign elements on the face, through all the doses (in unlimited growth, the precursor's) of the last cycle, or of most of the last ones where they swing. One usually is after some dose, so a real film may be impure. Growth doesn't count as self-limited where a longer dose of the precursor, or of a co-reactant with Al or Zn, was found to raise the deposit steeply, to several layers. All four functionals put every checked deposition from a halide, a carbonyl or RuO4 too far uphill, by about half of its enthalpy's mean size, so a lack of growth, or etching, may be false even where they agree. This model missed our pass mark against published processes (70% of each outcome right, and temperatures within 50 K, better than guessing their median and 75% in order). So did an earlier version, whose cases guided its changes. It ran at its own doses, on flat faces, and is fitted to no case, but wasn't built blind to any. Growth counted, self-limited or not, at any temperature that the paper tried, unless one foreign solid stayed favoured. The figures are rev-vdW-DF2's. Its new cases are too few for a pass. Of 6 processes that grew the metal, it grew it in 3, but all of those are just old cases with one more dose. In 6 that grew an oxide or a nitride, it grew no metal, but nothing else either. For 7 precursors, its temperatures of decomposition were a mean 219 K from the published ones (42% of the absolute temperature; +162 K with its sign), or 120 K (23%; +40 K) if their carbon can become graphite, against 85 K for guessing their median. Many of the published ones are only upper bounds, and one is disputed. On the old cases, which are no test of the changes, it grew the metal in 19 of the 24 that did (RPBE in 4, and rev-vdW-DF2 in 2 if every adsorbate crowds every other), and wrongly in 3 of the 11 that didn't. It was off by 78 K (16%; +58 K) in 18 lowest reported temperatures of growth, against 47 K for guessing, and by 267 K (50%; +255 K) in 8 of decomposition, or 126 K (24%; +37 K) with graphite, against 86 K. Temperatures outside 50 to 650 °C count as those ends, and without graphite 9 of the 15 precursors didn't decompose below 650 °C. Most of the processes that grew the metal burn the ligands of Ru, Rh or Ir, and none confirms the model's growth from a chloride, or of a silicide or an aluminide. The model also missed our pass mark on published processes for Co, Cu, Ni, Pt, W and four nitrides, with no silicide or aluminide among them. They were listed beforehand, but the model was then changed after runs on closely related cycles, and a few weren't calculated. In rev-vdW-DF2 it grew the metal in 13 of 15 that did (7 if every adsorbate crowds every other, and 4 in RPBE), though two of those were only a Cu precursor's own decomposition. The count stayed at 13 until more of nitrogen's steps were added, which made it 14, but that came after these results had been seen, so the gain is no test. It grew the metal in just 2 of 12 more that had been set aside as poorer tests. It grew a conducting nitride in 2 of 10 that did, and only from 450 °C. Of 28 that gave an oxide, another nitride or nothing, it wrongly grew the conductor in 11 (4 with that crowding), and nothing in 14. With O₂ or O₃ as the only co-reactant, all 12 processes of Co, Cu, Ni and W really gave oxides, but it gave the metal in 7. It was off by a mean 122 K (23% of the absolute temperature; +89 K with its sign) in 11 lowest reported temperatures of growth, most of all on the nitrides, against 79 K for guessing their median. In 11 temperatures of decomposition, many only bounds and none on Cu or Ni, it was off by 264 K (51%; +264 K), or 135 K (26%; +84 K) with graphite, against 66 K. Those figures count as 650 °C the 2 that didn't grow below that, and the 7 that didn't decompose (1 with graphite)."], "members": [{"member": "Mo(110)", "note": "The precursor's carbon has no sink in the model's main runs, so any that stays shuts the face, and limits the growth by assumption. A lack of deposition by the precursor alone, or a window's upper end, is therefore no sign that it's stable. In the other limit, if its carbon can also become graphite with no barrier, which may be too easy, the precursor alone first goes on depositing at 125 °C in rev-vdW-DF2. Only bare C atoms and chains become graphite, so any other fragments can jam the face, and delay that by over 100 K. Near or below the simulated amounts of O*, DFT's layers rebuild the face or react, so their saturation is unsure, and a real face may go on reacting.", "rev-vdW-DF2": 0.0, "r²SCAN+rVV10": 0.0, "optB88-vdW": 0.0, "RPBE": 0.0}, {"member": "Mo(111)", "note": "At 200 °C in RPBE the deposit rises in step with the precursor's dose, though the precursor alone deposits almost nothing. That run has only the shared steps, and may crowd the precursor's own O, N or Si differently, so either result may be false. The precursor's carbon has no sink in the model's main runs, so any that stays shuts the face, and limits the growth by assumption. A lack of deposition by the precursor alone, or a window's upper end, is therefore no sign that it's stable. In the other limit, if its carbon can also become graphite with no barrier, which may be too easy, the precursor alone first goes on depositing at 100 °C in rev-vdW-DF2. Only bare C atoms and chains become graphite, so any other fragments can jam the face, and delay that by over 100 K. In r²SCAN+rVV10 the equations couldn't be integrated at some temperatures up to 400 °C, which count as giving no growth. Near or below the simulated amounts of O*, DFT's layers rebuild the face or react, so their saturation is unsure, and a real face may go on reacting.", "rev-vdW-DF2": 0.0, "r²SCAN+rVV10": 0.0, "optB88-vdW": 0.0, "RPBE": 0.0}, {"member": "Mo(321)", "note": "In the model all sites are alike, and each fragment and top has the best place that was found, so on this face every site can act as the step's edge, and the terraces have no paths of their own. The precursor's carbon has no sink in the model's main runs, so any that stays shuts the face, and limits the growth by assumption. A lack of deposition by the precursor alone, or a window's upper end, is therefore no sign that it's stable. In the other limit, if its carbon can also become graphite with no barrier, which may be too easy, the precursor alone first goes on depositing at 100 °C in rev-vdW-DF2. Only bare C atoms and chains become graphite, so any other fragments can jam the face, and delay that by over 100 K. Growth counts as self-limited at 175 °C in RPBE, though it's unlimited at a lower temperature. Only thresholds tell the two apart, so it may still rise in step with the dose. Near or below the simulated amounts of C* and O*, DFT's layers rebuild the face or react, so their saturation is unsure, and a real face may go on reacting.", "rev-vdW-DF2": 0.0, "r²SCAN+rVV10": 0.0, "optB88-vdW": 0.0, "RPBE": 0.0}], "agreement": {"margin": 25.0, "all methods but RPBE": {"on_each_member's_sign": {"agree": 0, "disagree": 0, "too_close_to_tell": 3}, "on_each_pair's_order": {"agree": 0, "disagree": 0, "too_close_to_tell": 3}}, "all methods": {"on_each_member's_sign": {"agree": 0, "disagree": 0, "too_close_to_tell": 3}, "on_each_pair's_order": {"agree": 0, "disagree": 0, "too_close_to_tell": 3}}, "r²SCAN+rVV10 against rev-vdW-DF2": {"on_each_member's_sign": {"agree": 0, "disagree": 0, "too_close_to_tell": 3}, "on_each_pair's_order": {"agree": 0, "disagree": 0, "too_close_to_tell": 3}, "mean_difference": 0.0, "mean_absolute_difference_as_percent_of_the_mean_size": null, "mean_absolute_difference_in_changes_between_members_as_percent_of_their_mean_size": null}, "optB88-vdW against rev-vdW-DF2": {"on_each_member's_sign": {"agree": 0, "disagree": 0, "too_close_to_tell": 3}, "on_each_pair's_order": {"agree": 0, "disagree": 0, "too_close_to_tell": 3}, "mean_difference": 0.0, "mean_absolute_difference_as_percent_of_the_mean_size": null, "mean_absolute_difference_in_changes_between_members_as_percent_of_their_mean_size": null}, "RPBE against rev-vdW-DF2": {"on_each_member's_sign": {"agree": 0, "disagree": 0, "too_close_to_tell": 3}, "on_each_pair's_order": {"agree": 0, "disagree": 0, "too_close_to_tell": 3}, "mean_difference": 0.0, "mean_absolute_difference_as_percent_of_the_mean_size": null, "mean_absolute_difference_in_changes_between_members_as_percent_of_their_mean_size": null}}}]}